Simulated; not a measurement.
{"title": "Diffusion of F through Nb, as an interstitial", "series": ["F in elemental metals, between the sites", "Light impurities in Nb, between the sites"], "method": "Plane-wave PAW DFT in VASP 6.6.1, in a neutral periodic cell of the ideal crystal, of fixed size, with no spin–orbit coupling. The supercells have no spin, though PBEsol tested the guest's main structures for a moment. The learned potentials PET-OMat-S 1.0 and PET-MAD-S 1.6 proposed structures and shaped the optimiser's steps, and give none of the values. r²SCAN relaxed them with quicker settings: a coarse 2×2×2 k-mesh, a smearing of 0.2 eV, a cutoff of 400 eV, and softer PAW datasets, some with fewer semicore shells. Those also gave the guest's force constants, by central differences with the host held still. Its final energies are single points at 500 eV, with the recommended or harder datasets, on a 4×4×4 mesh in the coarse mesh's density (Harris's energy), extrapolated from a smearing of 0.1 eV to none. For those each structure was given any symmetry that it had within 0.1 Å, and stretched to those datasets' lattice, which was relaxed at 800 eV. r²SCAN+rVV10, PBEsol and RPBE gave single points at those structures on the coarse mesh, stretched to each one's own lattice (for r²SCAN+rVV10 only to first order, by the pressure), and take r²SCAN's correction for the mesh and its force constants. Each relaxed its own gases and elements.", "search": "Between them the potentials found 2 forms and tried 23 paths. r²SCAN's runs on those that could matter numbered 2 for single points, 1 for relaxations and 1 for searches for saddles. Each new saddle that converged was followed down to its ends. Twenty random cases were searched again, harder and from another seed but with the same potentials. They gave no path that was over 0.02 eV (1%) lower. The guest may push out a host atom that stays near, but the crystal has no other defect. In a real film, grain boundaries are often much faster than the lattice.", "definitions": "A migration barrier is the highest saddle of the lowest path found on which the guest can travel without end in those directions, over its lowest form. Directions are on the conventional cell's three axes. The diffusivity is a lone interstitial's, from harmonic transition-state theory for each hop found, summed over the crystal's network of them. It counts only the guest's own vibrations, and leaves out the host's, tunnelling, recrossing, expansion, melting and changes of phase. The theory fails where a barrier is under a few kT, and an error of 0.1 eV is 0.75 decades at 400 °C. The activation energy and D₀ are those of the tangent to ln D against 1/kT. The permeability is the interstitials' steady flux times a film's thickness, with 1 bar of each named gas on one side and no guest on the other. It assumes a dilute solution, surfaces in equilibrium with the gases, and that no compound of the guest forms, so under a reactive gas it's only a coefficient, to be scaled down to the guest's real activity. A relaxation volume is the defect's swelling of the crystal at a fixed shape: the rise in the cell's pressure times its volume, over the bulk modulus for an even scaling of the perfect crystal. A free crystal's can differ much where the crystal is anisotropic or its atoms shift under pressure, and a small one even in sign. The strain energy is roughly what the even swelling would release, and hasn't been taken off.", "known_errors": "We found no sound measurement for this sort of guest and host, so these values are unchecked. In tests, a still finer mesh moved barriers by up to 0.04 eV (3%) in eight cases, harder datasets at 600 eV by up to 0.01 eV (1%) in six, and a self-consistent density by as much in five. The fine mesh's own correction can be 0.2 eV (about 10%), so the path that the coarse one chose may not be quite the lowest. The cell's size wasn't tested. Relaxation volumes come from the coarse mesh, and were up to 12% off for five interstitials, and probably about 20% for copper's vacancy, though one doubtful test gave 50%. A hop that seemed to lie well under the highest had only one single point, which can miss its top.", "host": {"name": "Nb", "structure": "body-centred cubic", "space_group": "Im-3m (229)", "r²SCAN lattice constants, Å": [3.302, 3.302, 3.302], "r²SCAN bulk modulus, under a uniform stretch with no relaxation, GPa": 174, "supercell": "108 sites, about 14 Å or more from their images"}, "traps": "In r²SCAN, a vacancy binds this guest by 1.63 eV. Such traps lower the effective diffusivity, but not the steady permeation by interstitials.", "values": {"migration barrier in all three dimensions, eV": {"static": {"r²SCAN": 0.58, "r²SCAN+rVV10": 0.6, "PBEsol": 0.53, "RPBE": 0.46}, "with zero-point energies": {"r²SCAN": 0.57, "r²SCAN+rVV10": 0.6, "PBEsol": 0.52, "RPBE": 0.46}}, "agreement": "r²SCAN, r²SCAN+rVV10, PBEsol and RPBE put the lowest static barrier from 0.46 to 0.60 eV, a spread of 24% of r²SCAN's value.", "diffusivity": {"log₁₀ D, with D in m²/s": {"100 °C": {"r²SCAN": -15.0, "r²SCAN+rVV10": -15.3, "PBEsol": -14.3, "RPBE": -13.4}, "400 °C": {"r²SCAN": -11.5, "r²SCAN+rVV10": -11.7, "PBEsol": -11.2, "RPBE": -10.6}, "800 °C": {"r²SCAN": -9.9, "r²SCAN+rVV10": -10.0, "PBEsol": -9.7, "RPBE": -9.4}}, "activation energy at 400 °C, eV": {"r²SCAN": 0.58, "r²SCAN+rVV10": 0.6, "PBEsol": 0.53, "RPBE": 0.46}, "log₁₀ D₀ at 400 °C, with D₀ in m²/s": {"r²SCAN": -7.2, "r²SCAN+rVV10": -7.2, "PBEsol": -7.2, "RPBE": -7.2}}, "log₁₀ of the permeability, in atoms m⁻¹ s⁻¹": {"under F₂": {"100 °C": {"r²SCAN": 41.5, "r²SCAN+rVV10": 41.9, "PBEsol": 33.7, "RPBE": 30.2}, "400 °C": {"r²SCAN": 31.0, "r²SCAN+rVV10": 31.3, "PBEsol": 26.7, "RPBE": 24.7}, "800 °C": {"r²SCAN": 26.2, "r²SCAN+rVV10": 26.4, "PBEsol": 23.5, "RPBE": 22.3}}, "under HF and H₂": {"100 °C": {"r²SCAN": 4.1, "r²SCAN+rVV10": 4.6, "PBEsol": -3.4, "RPBE": -5.5}, "400 °C": {"r²SCAN": 10.1, "r²SCAN+rVV10": 10.4, "PBEsol": 5.9, "RPBE": 4.8}, "800 °C": {"r²SCAN": 13.0, "r²SCAN+rVV10": 13.2, "PBEsol": 10.4, "RPBE": 9.7}}}}, "the lowest form, in r²SCAN": {"form": "The guest lies 1.66 Å from the nearest site, which is one of Nb.", "guest's nearest atoms' distances, Å": {"Nb": [2.12, 2.12, 2.39, 2.39, 2.39, 2.39]}, "guest's Bader charge, e": -0.87, "guest's Bader volume, Å³": 8.4, "quanta of the guest's vibrations, meV": [25, 25, 65], "relaxation volume, Å³": 10.2, "strain energy of the fixed cell, eV": 0.03, "atoms around the guest (x y z from it, Å)": "Nb 0.00 0.00 -2.12; Nb 0.00 0.00 2.12; Nb 1.69 -1.69 0.00; Nb -1.69 1.69 0.00; Nb 1.69 1.69 0.00; Nb -1.69 -1.69 0.00; Nb 0.00 -3.31 1.68; Nb -3.31 0.00 1.68"}, "the highest saddle for travel in all three dimensions, in r²SCAN": {"on a hop in which": "the guest moves 1.66 Å", "form": "The guest lies 1.86 Å from the nearest site, which is one of Nb.", "guest's nearest atoms' distances, Å": {"Nb": [2.14, 2.14, 2.14, 2.14]}, "guest's Bader charge, e": -0.86, "guest's Bader volume, Å³": 8.5, "quanta of the guest's vibrations across the path, meV": [54, 54], "relaxation volume, Å³": 12.5, "strain energy of the fixed cell, eV": 0.04, "atoms around the guest (x y z from it, Å)": "Nb 0.00 0.92 -1.94; Nb 1.94 -0.92 0.00; Nb 0.00 0.92 1.94; Nb -1.94 -0.92 0.00; Nb 0.00 -2.54 1.72; Nb -1.72 2.54 0.00; Nb 1.72 2.54 0.00; Nb 0.00 -2.54 -1.72"}, "path": {"about": "These hops can be repeated without end, with any steps between forms that differ by under 0.35 Å, which are taken to have no barrier and aren't listed. Energies here are r²SCAN's with the quicker settings, which can be 0.1 eV or more off, over form A, which is the lowest. A form with no energy wasn't fully relaxed in DFT, and its shape may be a learned potential's.", "forms": {"A": {"energy, eV": 0.0, "form": "The guest lies 1.66 Å from the nearest site, which is one of Nb.", "guest's nearest atoms' distances, Å": {"Nb": [2.12, 2.12, 2.39, 2.39, 2.39, 2.39]}}}, "hops": [{"from": "A", "to": "A", "in which": "the guest moves 1.66 Å", "top, eV": 0.57}]}, "run_times": ["a perfect crystal, relaxed in r²SCAN in VASP, 3 runs (1 atoms): 56 to 108 s each on 32 vCPUs (AMD EPYC).", "a perfect crystal, relaxed in PBEsol in VASP, 2 runs (1 atoms): 35 to 43 s each on 32 vCPUs (AMD EPYC, Intel Xeon).", "a perfect crystal, relaxed in RPBE in VASP, 2 runs (1 atoms): 41 to 53 s each on 32 vCPUs (AMD EPYC).", "a perfect crystal, relaxed in r²SCAN+rVV10 in VASP, 2 runs (1 atoms): 99 to 102 s each on 32 vCPUs (AMD EPYC).", "a reference gas, relaxed in r²SCAN in VASP, with its vibrations, 3 runs (2 atoms): 197 to 355 s each on 16 vCPUs (AMD EPYC, Intel Xeon).", "a reference gas, relaxed in PBEsol in VASP, with its vibrations, 3 runs (2 atoms): 142 to 195 s each on 16 vCPUs (AMD EPYC, Intel Xeon).", "a reference gas, relaxed in RPBE in VASP, with its vibrations, 3 runs (2 atoms): 90 to 153 s each on 16 vCPUs (AMD EPYC).", "a reference gas, relaxed in r²SCAN+rVV10 in VASP, with its vibrations, 3 runs (2 atoms): 550 to 829 s each on 16 vCPUs (AMD EPYC).", "single points in r²SCAN and r²SCAN+rVV10 in VASP, with Bader charges by critic2, and r²SCAN's levels on the fine mesh, 3 runs (108 to 109 atoms): 5,939 to 13,766 s each on 32 vCPUs (AMD EPYC, Intel Xeon).", "a PBEsol single point in VASP, on the coarse mesh, 3 runs (108 to 109 atoms): 1,964 to 2,304 s each on 16 vCPUs (AMD EPYC, Intel Xeon).", "a RPBE single point in VASP, on the coarse mesh, 3 runs (108 to 109 atoms): 2,168 to 2,471 s each on 16 vCPUs (AMD EPYC).", "a search for forms and paths with the learned potential PET-OMat-S 1.0, which only proposes structures (109 atoms): 304 s on 8 vCPUs (AMD EPYC).", "a search for forms and paths with the learned potential PET-MAD-S 1.6, which only proposes structures (109 atoms): 379 s on 8 vCPUs (AMD EPYC).", "the choice of the next runs, with any further paths from the learned potential PET-OMat-S 1.0, 3 runs: 1 to 2 s each on 4 vCPUs (AMD EPYC, Intel Xeon).", "a r²SCAN single point in VASP, to screen a proposed structure, 2 runs (109 atoms): 1,647 to 3,424 s each on 16 vCPUs (AMD EPYC, Intel Xeon).", "a r²SCAN relaxation in VASP, with the guest's force constants (109 atoms): 7,410 s on 32 vCPUs (AMD EPYC).", "a r²SCAN search for a saddle in VASP, with the guest's force constants and a descent to its ends (109 atoms): 6,923 s on 32 vCPUs (Intel Xeon).", "PBEsol single points in VASP, with and without spin, 2 runs (109 atoms): 5,202 to 5,745 s each on 16 vCPUs (AMD EPYC)."]}